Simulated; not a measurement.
{"series": "Pairs of N on a site of C with a defect between the sites in diamond, at the charge 0", "what_changes": "the partner", "about": "These values are gathered from the members' own records, and the series may have further members that aren't given here. A pair of members is compared in the methods that have both. The methods disagree on it if two put it in opposite orders, each by more than any stated margin, and it's otherwise too close to tell if one is within that margin. Signs are counted likewise. A percentage is null where the mean size is within the margin. Agreement between methods doesn't show that they're right.", "quantities": [{"quantity": "the relaxation volume, in Å³", "methods_and_checks": ["Plane-wave PAW DFT, from supercells' stresses, with each method on its own lattice. Against measurements, and as a share of their mean size, HSE06 missed the volumes of 12 dopants in Si, Ge, GaAs and diamond by 20% on average, the pressure shifts of 16 levels in Si, Ge, GaAs and InP by 19%, and the traceless dipoles of 6 defects in Si and diamond by 26%, with every clear sign right. Most of those levels' shifts are largely the band's own. No other host was checked, and so no oxide or nitride."], "members": [{"member": "an interstitial C", "HSE06": 9.7, "DD-r²SCAN": 9.8, "r²SCAN": 10.1}, {"member": "an interstitial H", "HSE06": 4.6, "DD-r²SCAN": 4.6, "r²SCAN": 4.7}], "agreement": {"margin": 0.7, "all methods": {"on_each_member's_sign": {"agree": 2, "disagree": 0}, "on_each_pair's_order": {"agree": 1, "disagree": 0}}, "DD-r²SCAN against HSE06": {"on_each_member's_sign": {"agree": 2, "disagree": 0}, "on_each_pair's_order": {"agree": 1, "disagree": 0}, "mean_difference": 0.05, "mean_absolute_difference_as_percent_of_the_mean_size": 0.7, "mean_absolute_difference_in_changes_between_members_as_percent_of_their_mean_size": 2.0}, "r²SCAN against HSE06": {"on_each_member's_sign": {"agree": 2, "disagree": 0}, "on_each_pair's_order": {"agree": 1, "disagree": 0}, "mean_difference": 0.25, "mean_absolute_difference_as_percent_of_the_mean_size": 3.5, "mean_absolute_difference_in_changes_between_members_as_percent_of_their_mean_size": 5.9}}}]}